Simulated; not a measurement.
{"series": "added X (3.2 per nm², or 1/4 for each (1×1) cell of the unreconstructed face), on TiN(111), with a full layer of O in the places of the next N", "what_changes": "the halogen X", "about": "These values are gathered from the members' own records, and the series may have further members that aren't given here. A pair of members is compared in the methods that have both. The methods disagree on it if two put it in opposite orders, each by more than any stated margin, and it's otherwise too close to tell if one is within that margin. Signs are counted likewise. A percentage is null where the mean size is within the margin. Agreement between methods doesn't show that they're right.", "quantities": [{"quantity": "the mean energy of 1/2 X₂(g) → X(surface), in eV", "methods_and_checks": ["r²SCAN+rVV10, on the lowest structures that a search on learned potentials and DFT's relaxations found. A mean or a change counts from the starting surface. RPBE and rev-vdW-DF2 are single points on the r²SCAN+rVV10 structures and lattice, and of those only rev-vdW-DF2 has dispersion. The cell keeps the untreated lattice, so a modified layer can be strained. Energies have no zero-point, thermal or spin–orbit terms, and none is a barrier. These values haven't been checked against measurements."], "members": [{"member": "F", "note": "Back bonds broken in the cell: 9. Added atoms that lie beneath a neighbour: 0. Atoms other than H, N, O, S and halogens that lie over 1.2 Å from the starting places that they best match: 3 Ti (up to 1.6 Å; 3 lifted by over 1.5 Å, and at most 1.6).", "r²SCAN+rVV10": -4.17, "RPBE": -4.08, "rev-vdW-DF2": -3.92}, {"member": "Cl", "note": "Back bonds broken in the cell: 9. Added atoms that lie beneath a neighbour: 0. Atoms other than H, N, O, S and halogens that lie over 1.2 Å from the starting places that they best match: 3 Ti (up to 1.6 Å; 3 lifted by over 1.5 Å, and at most 1.6).", "r²SCAN+rVV10": -2.17, "RPBE": -2.07, "rev-vdW-DF2": -1.92}], "agreement": {"margin": 0.03, "all methods": {"on_each_member's_sign": {"agree": 2, "disagree": 0}, "on_each_pair's_order": {"agree": 1, "disagree": 0}}, "RPBE against r²SCAN+rVV10": {"on_each_member's_sign": {"agree": 2, "disagree": 0}, "on_each_pair's_order": {"agree": 1, "disagree": 0}, "mean_difference": 0.095, "mean_absolute_difference_as_percent_of_the_mean_size": 3.0, "mean_absolute_difference_in_changes_between_members_as_percent_of_their_mean_size": 0.5}, "rev-vdW-DF2 against r²SCAN+rVV10": {"on_each_member's_sign": {"agree": 2, "disagree": 0}, "on_each_pair's_order": {"agree": 1, "disagree": 0}, "mean_difference": 0.25, "mean_absolute_difference_as_percent_of_the_mean_size": 7.9, "mean_absolute_difference_in_changes_between_members_as_percent_of_their_mean_size": 0.0}}}, {"quantity": "the change of the work function, in eV", "methods_and_checks": ["r²SCAN+rVV10, on the lowest structures that a search on learned potentials and DFT's relaxations found. A mean or a change counts from the starting surface. RPBE and rev-vdW-DF2 are single points on the r²SCAN+rVV10 structures and lattice, and of those only rev-vdW-DF2 has dispersion. The cell keeps the untreated lattice, so a modified layer can be strained. Energies have no zero-point, thermal or spin–orbit terms, and none is a barrier. These values haven't been checked against measurements. A rebuilt layer's shift of levels depends on the structure that its search ended in, which all the methods share. In 76 such layers a second search moved it by a mean 22% (0.24 eV) in r²SCAN+rVV10, and by up to 2 eV, with a change of sign. It moved 78 plain overlayers' shifts by a mean 4%, and seven of those by 0.05 to 0.5 eV."], "members": [{"member": "F", "r²SCAN+rVV10": 0.25, "RPBE": 0.3, "rev-vdW-DF2": 0.25}, {"member": "Cl", "r²SCAN+rVV10": 0.19, "RPBE": 0.3, "rev-vdW-DF2": 0.14}], "agreement": {"margin": 0.03, "all methods": {"on_each_member's_sign": {"agree": 2, "disagree": 0}, "on_each_pair's_order": {"agree": 0, "disagree": 0, "too_close_to_tell": 1}}, "RPBE against r²SCAN+rVV10": {"on_each_member's_sign": {"agree": 2, "disagree": 0}, "on_each_pair's_order": {"agree": 0, "disagree": 0, "too_close_to_tell": 1}, "mean_difference": 0.08, "mean_absolute_difference_as_percent_of_the_mean_size": 36.4, "mean_absolute_difference_in_changes_between_members_as_percent_of_their_mean_size": 100.0}, "rev-vdW-DF2 against r²SCAN+rVV10": {"on_each_member's_sign": {"agree": 2, "disagree": 0}, "on_each_pair's_order": {"agree": 1, "disagree": 0}, "mean_difference": -0.025, "mean_absolute_difference_as_percent_of_the_mean_size": 11.4, "mean_absolute_difference_in_changes_between_members_as_percent_of_their_mean_size": 83.3}}}, {"quantity": "the energy to take off TiX(g), in eV", "methods_and_checks": ["r²SCAN+rVV10. Each value is one local removal from the lowest structure that a search found, with ligands from within 5 Å. What stays behind was only relaxed, so a value is an upper bound, and can jump by several eV between members with the atom that was within reach and how well its hole heals. All the methods share those structures, so their agreement doesn't make such a jump a trend in etching. None has been checked against a measurement. RPBE and rev-vdW-DF2 are single points on the r²SCAN+rVV10 structures and lattice, and of those only rev-vdW-DF2 has dispersion. The cell keeps the untreated lattice, so a modified layer can be strained. Energies have no zero-point, thermal or spin–orbit terms, and none is a barrier."], "members": [{"member": "F", "note": "Bonds cut: 3 Ti–O. It had 1 of its 1 ligand already.", "r²SCAN+rVV10": 7.94, "RPBE": 7.2, "rev-vdW-DF2": 8.2}, {"member": "Cl", "note": "Bonds cut: 3 Ti–O. It had 1 of its 1 ligand already.", "r²SCAN+rVV10": 7.8, "RPBE": 7.04, "rev-vdW-DF2": 8.16}], "agreement": {"margin": 0.03, "all methods": {"on_each_member's_sign": {"agree": 2, "disagree": 0}, "on_each_pair's_order": {"agree": 1, "disagree": 0}}, "RPBE against r²SCAN+rVV10": {"on_each_member's_sign": {"agree": 2, "disagree": 0}, "on_each_pair's_order": {"agree": 1, "disagree": 0}, "mean_difference": -0.75, "mean_absolute_difference_as_percent_of_the_mean_size": 9.5, "mean_absolute_difference_in_changes_between_members_as_percent_of_their_mean_size": 14.3}, "rev-vdW-DF2 against r²SCAN+rVV10": {"on_each_member's_sign": {"agree": 2, "disagree": 0}, "on_each_pair's_order": {"agree": 1, "disagree": 0}, "mean_difference": 0.31, "mean_absolute_difference_as_percent_of_the_mean_size": 3.9, "mean_absolute_difference_in_changes_between_members_as_percent_of_their_mean_size": 71.4}}}]}